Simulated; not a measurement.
{"title": "B dissolved in Ti₃SiC₂, between its sites and at its vacancies", "series": ["B in conducting carbides, at vacancies", "B in conducting carbides, between the sites", "Light impurities in Ti₃SiC₂, at C vacancies", "Light impurities in Ti₃SiC₂, at Si vacancies", "Light impurities in Ti₃SiC₂, at Ti vacancies", "Light impurities in Ti₃SiC₂, between the sites"], "method": "Plane-wave PAW DFT in VASP 6.6.1, in a neutral periodic cell of the ideal crystal, of fixed size, with no spin–orbit coupling. The supercells have no spin, though PBEsol tested the guest's main structures for a moment. The learned potentials PET-OMat-S 1.0 and PET-MAD-S 1.6 proposed structures and shaped the optimiser's steps, and give none of the values. r²SCAN relaxed them with quicker settings: a coarse 2×2×2 k-mesh, a smearing of 0.2 eV, a cutoff of 400 eV, and softer PAW datasets, some with fewer semicore shells. Those also gave the guest's force constants, by central differences with the host held still. Its final energies are single points at 500 eV, with the recommended or harder datasets, on a 5×5×4 mesh in the coarse mesh's density (Harris's energy), extrapolated from a smearing of 0.1 eV to none. For those each structure was given any symmetry that it had within 0.1 Å, and stretched to those datasets' lattice, which was relaxed at 800 eV. r²SCAN+rVV10, PBEsol and RPBE gave single points at those structures on the coarse mesh, stretched to each one's own lattice (for r²SCAN+rVV10 only to first order, by the pressure), and take r²SCAN's correction for the mesh and its force constants. Each relaxed its own gases and elements.", "search": "Each potential relaxed the guest from starts all over the crystal and within 2.8 Å of each vacancy, and shook the lowest forms. Forms with a neighbour of another element in the vacancy, and the guest at that neighbour's site, were also sought. r²SCAN screened the unlike low ones by single points, and relaxed the likeliest. A lower form can be missed, and the guest meets no other defect or guest. Twenty random cases were searched again, harder and from another seed but with the same potentials. They gave no lower interstitial, and one trap that was 0.04 eV lower. ", "definitions": "A solution energy is that of putting one guest atom in the crystal, in the lowest form found, and is positive where that costs energy. It's static unless it has the zero-point energies, of the guest and the gas alone. At a vacancy the guest may take the empty site or lie beside it, and the removed atom joins its own pure element (diamond; diamond-cubic Si; hexagonal close-packed Ti), so those energies are lower in a crystal that is poor in that element, and the sites are not for one equilibrium. A binding energy is that gained when an interstitial guest meets a vacancy that is already there. A solubility is the guests per host atom in equilibrium with 1 bar of each named gas, for an ideal gas and guests that don't meet. Above about −2 it only says how far the guest's activity must fall for the solution to be dilute, and any compound that the guest forms with the host would cap it. Values at a temperature count the guest's own harmonic vibrations and its equivalent places, but not the host's vibrations, expansion, melting or changes of phase, which can be worth a decade or two. A relaxation volume is the defect's swelling of the crystal at a fixed shape: the rise in the cell's pressure times its volume, over the bulk modulus for an even scaling of the perfect crystal. A free crystal's can differ much where the crystal is anisotropic or its atoms shift under pressure, and a small one even in sign. The strain energy is roughly what the even swelling would release, and hasn't been taken off.", "known_errors": "We found no sound measurement for this sort of guest and host, so these values are unchecked. In tests, a still finer mesh moved solution and binding energies by up to 0.07 eV (6%) in eight cases, harder datasets at 600 eV by up to 0.04 eV (1%) in six, and a self-consistent density moved five solution energies by up to 0.03 eV (1%). Seventeen metals' vacancies were within 3% of a second program's. The fine mesh's own correction can be 0.6 eV (20 to 60%), so the other methods, which borrow it, aren't wholly independent. The cell's size wasn't tested. Relaxation volumes come from the coarse mesh, and were up to 12% off for five interstitials, and probably about 20% for copper's vacancy, though one doubtful test gave 50%.", "host": {"name": "Ti₃SiC₂", "structure": "layered MAX phase", "space_group": "P6_3/mmc (194)", "r²SCAN lattice constants, Å": [3.07, 3.07, 17.682], "r²SCAN bulk modulus, under a uniform stretch with no relaxation, GPa": 207, "supercell": "192 sites, about 12 Å or more from their images", "formation energy, eV per atom": {"r²SCAN": -0.96, "r²SCAN+rVV10": -0.98, "PBEsol": -0.92, "RPBE": -0.85}, "r²SCAN mean Bader charges, e": {"Ti": 1.59, "Si": -1.03, "C": -1.88}}, "forms": {"as an interstitial": {"solution energy, eV": {"from α-rhombohedral B": {"static": {"r²SCAN": 0.18, "r²SCAN+rVV10": 0.14, "PBEsol": 0.14, "RPBE": 0.25}}, "from B₂H₆, leaving H₂": {"static": {"r²SCAN": 0.31, "r²SCAN+rVV10": 0.18, "PBEsol": 0.2, "RPBE": 0.39}, "with zero-point energies": {"r²SCAN": -0.04, "r²SCAN+rVV10": -0.17, "PBEsol": -0.14, "RPBE": 0.05}}}, "agreement": "r²SCAN, r²SCAN+rVV10, PBEsol and RPBE put the static solution energy from α-rhombohedral B from 0.14 to 0.25 eV, a spread of 61% of r²SCAN's value.", "log₁₀ of the solubility in this form": {"under B₂H₆ and H₂": {"100 °C": {"r²SCAN": 3.2, "r²SCAN+rVV10": 4.9, "PBEsol": 4.6, "RPBE": 1.9}, "400 °C": {"r²SCAN": 3.8, "r²SCAN+rVV10": 4.8, "PBEsol": 4.5, "RPBE": 3.1}, "800 °C": {"r²SCAN": 4.2, "r²SCAN+rVV10": 4.8, "PBEsol": 4.7, "RPBE": 3.8}}}, "r²SCAN's lowest form": {"form": "The guest lies 1.77 Å from the nearest site, which is one of Si.", "guest's nearest atoms' distances, Å": {"Si": [2.04, 2.04, 2.04], "Ti": [2.61, 2.61, 2.61, 2.61, 2.61, 2.61]}, "guest's Bader charge, e": -1.87, "guest's Bader volume, Å³": 13.8, "quanta of the guest's vibrations, meV": [45, 70, 70], "relaxation volume, Å³": 0.9, "strain energy of the fixed cell, eV": 0.0, "atoms around the guest (x y z from it, Å)": "Si 0.00 -2.04 0.00; Si -1.77 1.02 0.00; Si 1.77 1.02 0.00; Ti -1.51 -0.87 1.94; Ti 0.00 1.75 1.94; Ti 1.51 -0.87 1.94; Ti -1.51 -0.87 -1.94; Ti 0.00 1.75 -1.94; Ti 1.51 -0.87 -1.94; C 0.00 0.00 3.12; C 0.00 0.00 -3.12"}}, "at the C vacancy": {"lone vacancy's formation energy, eV": {"r²SCAN": 2.69, "r²SCAN+rVV10": 2.74, "PBEsol": 2.41, "RPBE": 2.25}, "solution energy, with the making of the vacancy, eV": {"from α-rhombohedral B": {"static": {"r²SCAN": 1.22, "r²SCAN+rVV10": 1.24, "PBEsol": 1.18, "RPBE": 1.09}}, "from B₂H₆, leaving H₂": {"static": {"r²SCAN": 1.35, "r²SCAN+rVV10": 1.27, "PBEsol": 1.23, "RPBE": 1.22}, "with zero-point energies": {"r²SCAN": 1.03, "r²SCAN+rVV10": 0.95, "PBEsol": 0.92, "RPBE": 0.91}}}, "binding energy, eV": {"static": {"r²SCAN": 1.65, "r²SCAN+rVV10": 1.65, "PBEsol": 1.37, "RPBE": 1.41}, "with zero-point energies": {"r²SCAN": 1.62, "r²SCAN+rVV10": 1.62, "PBEsol": 1.35, "RPBE": 1.38}}, "agreement": "r²SCAN, r²SCAN+rVV10, PBEsol and RPBE put the static binding energy from 1.37 to 1.65 eV, a spread of 17% of r²SCAN's value.", "log₁₀ of the vacancies per host atom that would trap half of the guests": {"100 °C": {"r²SCAN": -22.6, "r²SCAN+rVV10": -22.6, "PBEsol": -18.9, "RPBE": -19.4}, "400 °C": {"r²SCAN": -12.7, "r²SCAN+rVV10": -12.7, "PBEsol": -10.7, "RPBE": -10.9}, "800 °C": {"r²SCAN": -8.1, "r²SCAN+rVV10": -8.2, "PBEsol": -6.9, "RPBE": -7.0}}, "in r²SCAN": {"form": "The guest is on a site of C, 0.03 Å from its centre.", "guest's nearest atoms' distances, Å": {"Ti": [2.13, 2.13, 2.13, 2.23, 2.23, 2.23]}, "guest's Bader charge, e": -1.66, "guest's Bader volume, Å³": 13.2, "quanta of the guest's vibrations, meV": [76, 82, 82], "relaxation volume, Å³": 3.5, "strain energy of the fixed cell, eV": 0.0, "atoms around the guest (x y z from it, Å)": "Ti 1.57 -0.91 -1.12; Ti 0.00 1.82 -1.12; Ti -1.57 -0.91 -1.12; Ti 1.56 0.90 1.32; Ti -1.56 0.90 1.32; Ti 0.00 -1.80 1.32; C 1.54 -2.67 0.02; C -1.54 2.67 0.02; C -3.08 0.00 0.02; C -1.54 -2.67 0.02; C 3.08 0.00 0.02; C 1.54 2.67 0.02; C 1.54 -0.89 2.59; C 0.00 1.78 2.59; C -1.54 -0.89 2.59"}}, "at the Si vacancy": {"lone vacancy's formation energy, eV": {"r²SCAN": 2.0, "r²SCAN+rVV10": 2.18, "PBEsol": 2.43, "RPBE": 1.91}, "solution energy, with the making of the vacancy, eV": {"from α-rhombohedral B": {"static": {"r²SCAN": 1.57, "r²SCAN+rVV10": 1.64, "PBEsol": 1.98, "RPBE": 1.66}}, "from B₂H₆, leaving H₂": {"static": {"r²SCAN": 1.7, "r²SCAN+rVV10": 1.68, "PBEsol": 2.03, "RPBE": 1.8}, "with zero-point energies": {"r²SCAN": 1.32, "r²SCAN+rVV10": 1.3, "PBEsol": 1.66, "RPBE": 1.43}}}, "binding energy, eV": {"static": {"r²SCAN": 0.61, "r²SCAN+rVV10": 0.68, "PBEsol": 0.6, "RPBE": 0.5}, "with zero-point energies": {"r²SCAN": 0.64, "r²SCAN+rVV10": 0.71, "PBEsol": 0.63, "RPBE": 0.53}}, "agreement": "r²SCAN, r²SCAN+rVV10, PBEsol and RPBE put the static binding energy from 0.50 to 0.68 eV, a spread of 30% of r²SCAN's value.", "log₁₀ of the vacancies per host atom that would trap half of the guests": {"100 °C": {"r²SCAN": -10.1, "r²SCAN+rVV10": -11.0, "PBEsol": -9.9, "RPBE": -8.6}, "400 °C": {"r²SCAN": -6.3, "r²SCAN+rVV10": -6.9, "PBEsol": -6.2, "RPBE": -5.5}, "800 °C": {"r²SCAN": -4.6, "r²SCAN+rVV10": -4.9, "PBEsol": -4.6, "RPBE": -4.1}}, "in r²SCAN": {"form": "The guest lies 0.94 Å from the nearest site, which is one of Si. Site with no atom of its own within 0.7 Å: Si (0.9 Å from the guest).", "guest's nearest atoms' distances, Å": {"Si": [2.27, 2.27], "Ti": [2.48, 2.48, 2.48, 2.48]}, "guest's Bader charge, e": -1.3, "guest's Bader volume, Å³": 16.7, "quanta of the guest's vibrations, meV": [29, 49, 50], "relaxation volume, Å³": -2.8, "strain energy of the fixed cell, eV": 0.0, "atoms around the guest (x y z from it, Å)": "Si -2.22 0.47 0.00; Si -0.70 -2.16 0.00; Ti 0.79 -1.29 1.96; Ti -0.72 1.33 1.96; Ti 0.79 -1.29 -1.96; Ti -0.72 1.33 -1.96; C -0.73 -0.42 3.13; C -0.73 -0.42 -3.13; Ti -2.26 -1.30 2.02; Ti -2.26 -1.30 -2.02; Si 2.47 -2.28 0.00; Si -0.74 3.27 0.00; Ti 2.35 1.36 2.00; Ti 2.35 1.36 -2.00"}}, "at the Ti vacancy": {"site": "Ti has 2 kinds of site, and its lowest vacancy found is on the Wyckoff site 4f with or without the guest.", "lone vacancy's formation energy, eV": {"r²SCAN": 4.92, "r²SCAN+rVV10": 5.08, "PBEsol": 5.09, "RPBE": 4.64}, "solution energy, with the making of the vacancy, eV": {"from α-rhombohedral B": {"static": {"r²SCAN": 3.95, "r²SCAN+rVV10": 4.01, "PBEsol": 3.85, "RPBE": 3.64}}, "from B₂H₆, leaving H₂": {"static": {"r²SCAN": 4.08, "r²SCAN+rVV10": 4.04, "PBEsol": 3.9, "RPBE": 3.78}, "with zero-point energies": {"r²SCAN": 3.75, "r²SCAN+rVV10": 3.71, "PBEsol": 3.58, "RPBE": 3.46}}}, "binding energy, eV": {"static": {"r²SCAN": 1.15, "r²SCAN+rVV10": 1.22, "PBEsol": 1.38, "RPBE": 1.24}, "with zero-point energies": {"r²SCAN": 1.13, "r²SCAN+rVV10": 1.19, "PBEsol": 1.36, "RPBE": 1.22}}, "agreement": "r²SCAN, r²SCAN+rVV10, PBEsol and RPBE put the static binding energy from 1.15 to 1.38 eV, a spread of 20% of r²SCAN's value.", "log₁₀ of the vacancies per host atom that would trap half of the guests": {"100 °C": {"r²SCAN": -15.5, "r²SCAN+rVV10": -16.3, "PBEsol": -18.6, "RPBE": -16.7}, "400 °C": {"r²SCAN": -8.6, "r²SCAN+rVV10": -9.1, "PBEsol": -10.3, "RPBE": -9.3}, "800 °C": {"r²SCAN": -5.4, "r²SCAN+rVV10": -5.7, "PBEsol": -6.5, "RPBE": -5.8}}, "the lone vacancy, in r²SCAN": "Its lowest form found isn't the plain one. Site with no atom of its own within 0.7 Å: Si (2.7 Å from the emptied site). An atom of Si (0.3 Å from the emptied site) stands on a site of Ti.", "in r²SCAN": {"form": "The guest lies 0.92 Å from the nearest site, which is one of Ti. Site with no atom of its own within 0.7 Å: Ti (0.9 Å from the guest).", "guest's nearest atoms' distances, Å": {"C": [1.64, 1.64, 1.64]}, "guest's Bader charge, e": 1.65, "guest's Bader volume, Å³": 3.8, "quanta of the guest's vibrations, meV": [67, 79, 79], "relaxation volume, Å³": -2.5, "strain energy of the fixed cell, eV": 0.0, "atoms around the guest (x y z from it, Å)": "C -1.41 0.82 0.18; C 0.00 -1.63 0.18; C 1.41 0.82 0.18; Ti 0.00 1.79 1.53; Ti 1.55 -0.90 1.53; Ti -1.55 -0.90 1.53; C 0.00 0.00 2.82; Ti 1.52 -2.61 -0.92; Ti -1.50 2.62 -0.92; Ti -3.02 -0.01 -0.92; Ti -1.52 -2.61 -0.92; Ti 3.02 -0.01 -0.92; Ti 1.50 2.62 -0.92; Si 0.00 1.67 -2.94; Si 1.45 -0.84 -2.94; Si -1.45 -0.84 -2.94"}}}, "run_times": ["a perfect crystal, relaxed in r²SCAN in VASP, 6 runs (2 to 12 atoms): 68 to 1,081 s each on 32 vCPUs (AMD EPYC, Intel Xeon).", "a perfect crystal, relaxed in PBEsol in VASP, 5 runs (2 to 12 atoms): 35 to 332 s each on 32 vCPUs (AMD EPYC, Intel Xeon).", "a perfect crystal, relaxed in RPBE in VASP, 5 runs (2 to 12 atoms): 33 to 594 s each on 32 vCPUs (AMD EPYC, Intel Xeon).", "a perfect crystal, relaxed in r²SCAN+rVV10 in VASP, 5 runs (2 to 12 atoms): 68 to 914 s each on 32 vCPUs (AMD EPYC, Intel Xeon).", "a reference gas, relaxed in r²SCAN in VASP, with its vibrations, 2 runs (2 to 8 atoms): 197 to 926 s each on 16 vCPUs (AMD EPYC).", "a reference gas, relaxed in PBEsol in VASP, with its vibrations, 2 runs (2 to 8 atoms): 195 to 347 s each on 16 vCPUs (AMD EPYC).", "a reference gas, relaxed in RPBE in VASP, with its vibrations, 2 runs (2 to 8 atoms): 90 to 338 s each on 16 vCPUs (AMD EPYC).", "a reference gas, relaxed in r²SCAN+rVV10 in VASP, with its vibrations, 2 runs (2 to 8 atoms): 550 to 2,376 s each on 16 vCPUs (AMD EPYC).", "single points in r²SCAN and r²SCAN+rVV10 in VASP, with Bader charges by critic2, and r²SCAN's levels on the fine mesh, 12 runs (191 to 193 atoms): 6,260 to 15,057 s each on 32 vCPUs (AMD EPYC, Intel Xeon).", "a PBEsol single point in VASP, on the coarse mesh, 12 runs (191 to 193 atoms): 1,746 to 3,383 s each on 16 vCPUs (AMD EPYC, Intel Xeon).", "a RPBE single point in VASP, on the coarse mesh, 12 runs (191 to 193 atoms): 2,712 to 3,888 s each on 16 vCPUs (AMD EPYC, Intel Xeon).", "a search for forms and paths with the learned potential PET-OMat-S 1.0, which only proposes structures (193 atoms): 935 s on 8 vCPUs (AMD EPYC).", "a search for forms and paths with the learned potential PET-MAD-S 1.6, which only proposes structures (193 atoms): 2,160 s on 8 vCPUs (AMD EPYC).", "the choice of the next runs, with any further paths from the learned potential PET-OMat-S 1.0, 11 runs: 2 to 21 s each on 4 vCPUs (AMD EPYC, Intel Xeon).", "a r²SCAN single point in VASP, to screen a proposed structure, 51 runs (191 to 193 atoms): 1,329 to 4,059 s each on 16 vCPUs (AMD EPYC, Intel Xeon).", "a r²SCAN relaxation in VASP, with the guest's force constants, 6 runs (192 to 193 atoms): 4,305 to 15,845 s each on 32 vCPUs (AMD EPYC, Intel Xeon).", "a r²SCAN search for a saddle in VASP, with the guest's force constants and a descent to its ends, 7 runs (193 atoms): 5,679 to 27,848 s each on 32 vCPUs (AMD EPYC, Intel Xeon).", "a r²SCAN search for a saddle in VASP, from an elastic band, with the guest's force constants and a descent to its ends, 3 runs (193 atoms): 5,540 to 12,614 s each on 32 vCPUs (AMD EPYC, Intel Xeon).", "PBEsol single points in VASP, with and without spin, 5 runs (192 to 193 atoms): 4,624 to 7,355 s each on 16 vCPUs (AMD EPYC, Intel Xeon).", "a search for single sites' forms with the learned potential PET-MAD-S 1.6, which only proposes structures, 3 runs (191 atoms): 873 to 1,981 s each on 4 vCPUs (AMD EPYC).", "a search for single sites' forms with the learned potential PET-OMat-S 1.0, which only proposes structures, 7 runs (191 atoms): 42 to 1,196 s each on 4 vCPUs (AMD EPYC).", "a r²SCAN relaxation in VASP, 4 runs (191 atoms): 2,355 to 4,247 s each on 32 vCPUs (AMD EPYC, Intel Xeon).", "a search for the guest's forms at a vacancy with the learned potential PET-OMat-S 1.0, which only proposes structures, 6 runs (192 atoms): 179 to 392 s each on 8 vCPUs (AMD EPYC, Intel Xeon).", "a search for the guest's forms at a vacancy with the learned potential PET-MAD-S 1.6, which only proposes structures, 3 runs (192 atoms): 319 to 570 s each on 8 vCPUs (AMD EPYC, Intel Xeon)."]}